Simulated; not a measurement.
{"series": "O at the Σ5 (210)[001] symmetric tilt boundary of fcc metals", "what_changes": "the host", "about": "These values are gathered from the members' own records, and the series may have further members that aren't given here. A pair of members is compared in the methods that have both. The methods disagree on it if two put it in opposite orders, each by more than any stated margin, and it's otherwise too close to tell if one is within that margin. Signs are counted likewise. A percentage is null where the mean size is within the margin. Agreement between methods doesn't show that they're right.", "quantities": [{"quantity": "segregation energy, in eV: the guest's lowest form at the boundary less its lowest in the bulk, so negative where it's bound", "methods_and_checks": ["r²SCAN relaxations, from a learned potential's search, with the other methods as single points on those structures, scaled to their own lattices. They're at 0 K, with one guest in a small periodic cell. In our tests on 14 cases in metals, twice the area moved the lowest segregation energy by 0.04 eV on average (6% of the mean size, and at most 0.20 eV), and the change in the work of separation by 0.05 eV on average (5% of the mean size, and at most 0.39 eV). Harder searches on other potentials found a form over 0.05 eV lower, in the bulk or at the boundary, in none of 40 random cases, and on the faces in 1 of 40. This sort missed its lab check, of segregation energies in metals. Differences between guests' enthalpies in one metal were off by 0.43 eV, or 139% of their measured size. The median of three of our higher-energy boundaries stood for a polycrystal. Ours is the lowest site's energy at 0 K, while a measurement is made hot, and averages over many sites."], "members": [{"member": "Al", "r²SCAN": -0.23, "PBEsol": -0.12, "RPBE": -0.14}, {"member": "Cu", "r²SCAN": -1.14, "PBEsol": -1.17, "RPBE": -0.99}, {"member": "Rh", "r²SCAN": -1.5, "PBEsol": -1.65, "RPBE": -1.38}, {"member": "Ag", "r²SCAN": -0.57, "PBEsol": -0.76, "RPBE": -0.47}, {"member": "Ir", "r²SCAN": -1.36, "PBEsol": -1.55, "RPBE": -1.24}, {"member": "Au", "r²SCAN": -0.54, "PBEsol": -0.71, "RPBE": -0.5}], "agreement": {"margin": 0.05, "all methods": {"on_each_member's_sign": {"agree": 6, "disagree": 0}, "on_each_pair's_order": {"agree": 14, "disagree": 0, "too_close_to_tell": 1}}, "PBEsol against r²SCAN": {"on_each_member's_sign": {"agree": 6, "disagree": 0}, "on_each_pair's_order": {"agree": 14, "disagree": 0, "too_close_to_tell": 1}, "mean_difference": -0.103, "mean_absolute_difference_as_percent_of_the_mean_size": 15.7, "mean_absolute_difference_in_changes_between_members_as_percent_of_their_mean_size": 21.3}, "RPBE against r²SCAN": {"on_each_member's_sign": {"agree": 6, "disagree": 0}, "on_each_pair's_order": {"agree": 14, "disagree": 0, "too_close_to_tell": 1}, "mean_difference": 0.103, "mean_absolute_difference_as_percent_of_the_mean_size": 11.6, "mean_absolute_difference_in_changes_between_members_as_percent_of_their_mean_size": 7.0}}}, {"quantity": "change in the ideal work of separation, in eV for each guest, when the boundary is parted into two free faces, with the guest in its lowest form on or just under either face", "methods_and_checks": ["r²SCAN relaxations, from a learned potential's search, with the other methods as single points on those structures, scaled to their own lattices. They're at 0 K, with one guest in a small periodic cell. In our tests on 14 cases in metals, twice the area moved the lowest segregation energy by 0.04 eV on average (6% of the mean size, and at most 0.20 eV), and the change in the work of separation by 0.05 eV on average (5% of the mean size, and at most 0.39 eV). Harder searches on other potentials found a form over 0.05 eV lower, in the bulk or at the boundary, in none of 40 random cases, and on the faces in 1 of 40. This sort passed its lab check, of the sign of a guest's effect on cohesion in metals. Most of those measurements are loose, and the size of the change is unchecked."], "members": [{"member": "Al", "r²SCAN": -0.32, "PBEsol": -0.32, "RPBE": -0.41}, {"member": "Cu", "r²SCAN": -0.98, "PBEsol": -1.07, "RPBE": -0.98}, {"member": "Rh", "note": "In r²SCAN, on the faces, the cell without the guest is magnetic, which may be an artefact.", "r²SCAN": -1.9, "PBEsol": -2.1, "RPBE": -2.01}, {"member": "Ag", "r²SCAN": -0.42, "PBEsol": -0.57, "RPBE": -0.47}, {"member": "Ir", "note": "A form on the faces that relaxed about 0.3 eV lower isn't counted, since in it the guest and another defect lie apart. So its faces are metastable, and the value of a guest that disturbs them is unsure by up to about 0.5 eV.", "r²SCAN": -2.82, "PBEsol": -2.95, "RPBE": -2.85}, {"member": "Au", "r²SCAN": -0.79, "PBEsol": -1.02, "RPBE": -0.83}], "agreement": {"margin": 0.05, "all methods": {"on_each_member's_sign": {"agree": 6, "disagree": 0}, "on_each_pair's_order": {"agree": 14, "disagree": 0, "too_close_to_tell": 1}}, "PBEsol against r²SCAN": {"on_each_member's_sign": {"agree": 6, "disagree": 0}, "on_each_pair's_order": {"agree": 14, "disagree": 0, "too_close_to_tell": 1}, "mean_difference": -0.133, "mean_absolute_difference_as_percent_of_the_mean_size": 11.1, "mean_absolute_difference_in_changes_between_members_as_percent_of_their_mean_size": 8.8}, "RPBE against r²SCAN": {"on_each_member's_sign": {"agree": 6, "disagree": 0}, "on_each_pair's_order": {"agree": 15, "disagree": 0}, "mean_difference": -0.0533, "mean_absolute_difference_as_percent_of_the_mean_size": 4.4, "mean_absolute_difference_in_changes_between_members_as_percent_of_their_mean_size": 4.3}}}]}